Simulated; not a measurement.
{"material": "Fd-3m ZnAl₂O₄(100) on Immm K₂PtS₂(011)", "family": "junctions of semiconductors and insulators", "design": {"substrate": "K2PtS2", "film": "ZnAl2O4", "fit": 1}, "method": "One abrupt interface between two stoichiometric slabs in vacuum, at 0 K, with the film strained to the substrate. Indices are on the axes of each space group's standard setting. Each crystal was relaxed beforehand in r²SCAN+rVV10 in VASP. The learned potential PET-MAD ranked its faces and endings, and with D3 chose the arrangement, and but for magnetic metals and some other magnets set the film's thinning and inner displacements and each slab's far face, which DFT holds as they are. r²SCAN+rVV10 in our DFT code (PAW, 480 eV, dipole correction) relaxed up to 6 Å on each side of the interface, and the same atoms of each slab alone, for up to three pairs of endings. The values are those of the pair with the highest work of separation less the cost of its two cuts, which is the potential's less what the bare slabs gain in DFT. A further search with PET-MAD and D3 then tried ZnAl₂O₄(100) ending in a chessboard of its tetrahedral cations, which needs a doubled cell. Its best pair of endings was relaxed in the same way, with its next if that was within 0.5 J/m², unless the potential put them over 1.5 J/m² behind the first search's best. They're ranked against single points of the first search's leading pair on that build, whose relaxed bare substrate they use where they share it. In that ranking the cuts' costs are from the bare slabs' DFT energies, with the potential's allowance for one face of a slab having relaxed more than the other. Any lead of under 0.4 J/m² then counts as a tie. Band edges are those of the unstrained bulk crystals in HSE06, plus any spin–orbit shift, lined up by the atoms' potentials in each slab's middle, and followed to the interface along any field there. The spin–orbit shifts of K₂PtS₂ and ZnAl₂O₄ are from r²SCAN in VASP.", "check_against_measurements": {"summary": "The valence offsets were compared with published measurements on 103 pairs, whatever face was measured, and the conduction offsets on 40, many of them derived from measured gaps. They were 0.91 and 0.93 eV off (root mean square). Half of the valence offsets were within 0.38 eV, but 19 missed by over 1 eV, and the worst by 3.9 eV. Sorted afterwards, those with a face that is said to be made neutral by a partly filled plane, or with a warning of a field, did no better than predicting no change, and those with a gap of over 6 eV were about 1.2 eV off. The work and the dipole are unchecked. About a fifth of the library was added after this comparison: most of its magnets, ordered alloys and semimetals, every crystal of over 24 atoms, and those with Pr, Nd or a noble gas.", "properties": {"valence offset": {"bar": "missed, with a mean error in a change of 0.92 eV, against a bar of 0.35 and 1.76 for predicting no change", "least_change_taken_as_resolved": "0.95 eV"}, "conduction offset": {"bar": "missed, with a mean error in a change of 0.70 eV, against a bar of 0.35 and 1.42 for predicting no change", "least_change_taken_as_resolved": "0.95 eV"}}}, "known_limit": "Our DFT code often warns that a k-mesh, which is shifted off Γ, lacks the crystal's symmetry. For 107 bulk crystals with that warning, the HSE06 gaps were within 0.1 eV of VASP's. Its effect on the slabs is untested.", "warnings": ["Nothing tests how far the two crystals would react in time, or whether this interface could be grown. Other faces, endings or oxygen contents can give very different values."], "caution": "Some of these results are doubtful; see the notes after them.", "substrate": {"formula": "K2PtS2", "space_group": "Immm", "lattice_lengths_A": [3.61, 7.057, 9.307], "face": "(011)", "cells_in_the_ending": 1, "outer_planes_before_relaxing": "K, S at 0.5 Å, Pt at 1.7 Å, S at 3.0 Å", "on_the_relaxed_bare_face": "each element's outermost atom lies at a depth of 0.0 Å for K, 0.3 Å for S and 1.6 Å for Pt", "hse06_gap_eV": 2.39, "r2scan_rvv10_gap_without_spin_orbit_coupling_eV": 1.53, "spin_orbit_coupling_included": true, "bare_ionisation_energy_eV": 3.64, "bare_electron_affinity_eV": 1.25}, "film": {"formula": "ZnAl2O4", "space_group": "Fd-3m", "lattice_lengths_A": [8.061, 8.061, 8.061], "face": "(100)", "cells_in_the_ending": 2, "outer_planes_before_relaxing": "Zn, Al₄O₈ at 1.0 Å, Zn₂ at 2.0 Å, Al₄O₈ at 3.0 Å", "on_the_relaxed_bare_face": "each element's outermost atom lies at a depth of 0.0 Å for Zn, 0.3 Å for O and 0.6 Å for Al", "note": "The lattice lengths are the unstrained crystal's, and the bare levels the strained film's.", "hse06_gap_eV": 6.04, "r2scan_rvv10_gap_without_spin_orbit_coupling_eV": 4.78, "spin_orbit_coupling_included": true, "bare_ionisation_energy_eV": 7.4, "bare_electron_affinity_eV": 1.36}, "fit": "2 cells of ZnAl₂O₄(100) on 3 of K₂PtS₂(011), with [010] along [31-1], in 63.3 Å² and 186 atoms; the film is strained by +2.5% and −5.0% in the plane and +1.4% along its normal", "values": {"valence_offset_eV": -2.92, "conduction_offset_eV": 0.73, "work_of_separation_J_per_m2": 1.0, "shortest_distance_across_A": 2.22, "interface_dipole_eV": 0.84, "alignment": "straddling (type I), with the lower conduction edge in K₂PtS₂ and the higher valence edge in K₂PtS₂"}, "standard_errors": {}, "definitions": {"valence_offset_eV": "The film's valence edge less the substrate's.", "conduction_offset_eV": "The film's conduction edge less the substrate's.", "work_of_separation_J_per_m2": "The energy to part the interface into two relaxed slabs, with the film still strained.", "shortest_distance_across_A": "The shortest distance between an atom of the substrate and one of the film.", "interface_dipole_eV": "How far joining raises the film's levels against the substrate's, from where a common vacuum level puts them."}, "search": ["the learned potential PET-MAD, with D3's dispersion, relaxed 32 placings of 2 pairs of endings in its first search and 32 more in its further one, and has a work of separation of 1.06 J/m² for the reported placing", "K₂PtS₂ ends, before relaxing and in one cell of its face, in K, S at 0.5 Å, Pt at 1.7 Å, S at 3.0 Å", "ZnAl₂O₄(100) is made neutral by a partly filled outer plane, and ends, before relaxing and in 2 cells of its face, in Zn, Al₄O₈ at 1.0 Å, Zn₂ at 2.0 Å, Al₄O₈ at 3.0 Å"], "other_endings": null, "bonding": "shortest distance across 2.22 Å (Zn–S, the film's atom first); contacts within 1.17 times their covalent radii and 0.7 Å of both atoms' shortest: Zn–S 1.6 per nm² at 2.22 Å, O–K 9.5 per nm² at 2.70–2.74 Å, Zn–K 1.6 per nm² at 3.17 Å, Al–K 6.3 per nm² at 3.26–3.28 Å", "structure": {"cell_A": [[-5.415, -5.84, 0.0], [5.415, -5.84, 0.0], [0.0, 0.0, 53.76]], "symbols": "K S Pt S K K S Pt S K K S Pt S K K S Pt S K K S Pt S K K S Pt S K K S Pt S K K S Pt S K K S Pt S K K S Pt S K K S Pt S K K S Pt S K Zn O O O O Al Al Al Al O O O O Zn Zn O O O O Al Al Al Al O O O O Zn Zn O O O O Al Al Al Al O O O O Zn Zn O O O O Al Al Al Al O O O O Zn Zn O O O O Al Al Al Al O O O O Zn Zn O O O O Al Al Al Al O O O O Zn Zn O O O O Al Al Al Al O O O O Zn Zn O O O O Al Al Al Al O O O O Zn Zn O O O O Al Al Al Al O O O O Zn", "substrate_atoms": 60, "positions_from_the_learned_potential_A": [[-1.81, -4.55, 6.9], [-0.0, -1.98, 7.27], [3.6, -6.94, 8.51], [-0.0, -0.17, 9.74], [-0.0, -3.36, 10.27], [3.61, -6.25, 12.39], [-1.81, -3.62, 12.9], [-0.0, -2.69, 14.12], [3.61, -7.6, 15.34], [-1.81, -4.97, 15.85], [-0.0, -1.98, 18.01], [0.0, -5.19, 18.52], [-1.81, -4.26, 19.74], [-0.0, -3.34, 20.97], [3.61, -6.54, 21.47], [-1.77, -3.58, 23.7], [0.0, -0.95, 24.03], [-0.0, -5.93, 25.39], [-1.88, -5.1, 26.62], [0.0, -3.39, 28.1], [1.8, -4.55, 6.9], [-1.81, -7.82, 7.27], [-3.62, -6.94, 8.51], [-1.81, -6.01, 9.74], [-1.81, -9.2, 10.27], [-3.61, -6.25, 12.39], [1.81, -3.62, 12.9], [-1.81, -8.53, 14.12], [-3.61, -7.6, 15.34], [1.81, -4.97, 15.85], [-1.81, -7.82, 18.01], [3.61, -5.19, 18.52], [1.81, -4.26, 19.74], [-1.81, -9.18, 20.97], [-3.61, -6.54, 21.47], [1.77, -3.58, 23.7], [-1.8, -6.8, 24.11], [3.61, -5.94, 25.32], [1.88, -5.1, 26.62], [-1.84, -8.2, 26.95], [-0.0, -10.39, 6.9], [1.8, -7.82, 7.27], [-0.01, -6.94, 8.51], [1.8, -6.01, 9.74], [1.8, -9.2, 10.27], [-0.0, -6.25, 12.39], [-0.0, -9.46, 12.9], [1.81, -8.53, 14.12], [0.0, -7.6, 15.34], [0.0, -10.81, 15.85], [1.81, -7.82, 18.01], [-3.61, -5.19, 18.52], [0.0, -10.1, 19.74], [1.81, -9.18, 20.97], [0.0, -6.54, 21.47], [0.0, -9.45, 23.55], [1.79, -6.8, 24.11], [-3.61, -5.93, 25.32], [-0.0, -10.81, 26.5], [1.86, -8.2, 26.95], [-0.01, -7.64, 46.86], [-3.88, -4.64, 46.3], [3.88, -4.63, 46.3], [1.54, -4.78, 46.3], [-1.54, -4.79, 46.3], [2.82, -6.11, 46.08], [-2.59, -3.31, 46.08], [-2.83, -6.12, 46.1], [2.58, -3.3, 46.1], [-1.74, -7.63, 46.56], [1.68, -7.63, 46.43], [-1.46, -1.79, 45.99], [1.45, -1.79, 45.99], [0.0, -10.58, 45.21], [0.0, -4.68, 45.21], [-2.74, -3.07, 44.22], [-2.66, -6.36, 44.24], [2.75, -3.06, 44.24], [2.68, -6.35, 44.22], [1.38, -7.63, 43.98], [-1.32, -1.79, 44.16], [1.33, -1.79, 44.16], [-1.37, -7.63, 43.95], [0.0, -0.46, 43.96], [0.0, -8.89, 44.01], [0.0, -6.37, 44.01], [0.0, -3.12, 43.96], [-2.7, -4.72, 43.18], [2.71, -4.71, 43.18], [-1.21, -7.63, 42.13], [1.24, -1.79, 42.2], [-1.23, -1.79, 42.19], [1.22, -7.63, 42.15], [0.01, -3.25, 42.08], [0.01, -6.14, 42.06], [0.01, -9.12, 42.05], [0.0, -0.33, 42.08], [-4.17, -4.71, 41.95], [-1.23, -4.72, 41.95], [1.24, -4.71, 41.95], [4.19, -4.7, 41.95], [-2.7, -7.63, 40.96], [2.71, -7.63, 40.96], [0.01, -6.01, 40.16], [0.01, -9.25, 40.16], [0.01, -0.17, 40.16], [0.01, -3.41, 40.16], [-1.35, -4.71, 40.02], [1.36, -4.71, 40.02], [4.07, -4.71, 40.02], [-4.06, -4.71, 40.02], [2.71, -3.41, 39.88], [-2.7, -6.01, 39.88], [-2.7, -3.41, 39.88], [2.71, -6.01, 39.88], [0.01, -7.63, 39.08], [0.01, -1.79, 39.08], [-3.93, -4.71, 38.1], [3.94, -4.71, 38.1], [1.49, -4.71, 38.1], [-1.47, -4.71, 38.1], [2.71, -6.17, 37.98], [-2.7, -3.25, 37.98], [-2.7, -6.17, 37.98], [2.71, -3.25, 37.98], [-1.47, -7.63, 37.85], [1.49, -7.63, 37.86], [-1.47, -1.79, 37.85], [1.49, -1.79, 37.86], [0.01, -10.55, 36.88], [0.01, -4.71, 36.88], [-2.7, -3.09, 36.08], [-2.7, -6.33, 36.08], [2.71, -3.09, 36.08], [2.71, -6.33, 36.08], [1.36, -7.63, 35.93], [-1.35, -1.79, 35.93], [1.36, -1.79, 35.93], [-1.35, -7.63, 35.93], [0.01, -0.49, 35.79], [0.01, -8.93, 35.79], [0.01, -6.33, 35.79], [0.01, -3.09, 35.79], [-2.7, -4.71, 34.99], [2.71, -4.71, 34.99], [-1.22, -7.63, 34.02], [1.23, -1.79, 34.02], [-1.22, -1.79, 34.02], [1.23, -7.63, 34.02], [0.01, -3.25, 33.89], [0.01, -6.17, 33.89], [0.01, -9.08, 33.89], [0.01, -0.34, 33.9], [-4.19, -4.72, 33.78], [-1.22, -4.71, 33.76], [1.23, -4.71, 33.76], [4.2, -4.71, 33.78], [-2.7, -7.61, 32.83], [2.71, -7.61, 32.83], [0.0, -6.03, 31.97], [0.01, -9.25, 31.96], [0.01, -0.17, 31.98], [0.01, -3.39, 31.98], [-1.33, -4.71, 31.83], [1.34, -4.71, 31.83], [4.08, -4.72, 31.88], [-4.07, -4.72, 31.88], [2.74, -3.42, 31.79], [-2.71, -6.0, 31.73], [-2.72, -3.42, 31.79], [2.72, -6.0, 31.73], [0.0, -7.63, 30.79], [0.01, -1.78, 30.83], [-3.92, -4.72, 29.85], [3.93, -4.72, 29.85], [1.52, -4.66, 29.93], [-1.51, -4.66, 29.93], [2.64, -6.19, 29.88], [-2.67, -3.19, 29.99], [-2.63, -6.19, 29.88], [2.68, -3.19, 29.99], [-1.52, -7.67, 29.62], [1.53, -7.67, 29.62], [-1.53, -1.75, 29.63], [1.54, -1.75, 29.63], [0.0, -10.84, 28.72]], "relaxed_positions_A": [[-1.81, -4.55, 6.9], [-0.0, -1.98, 7.27], [3.6, -6.94, 8.51], [-0.0, -0.17, 9.74], [-0.0, -3.36, 10.27], [3.61, -6.25, 12.39], [-1.81, -3.62, 12.9], [0.0, -2.69, 14.12], [3.61, -7.6, 15.34], [-1.81, -4.97, 15.85], [0.0, -1.98, 18.01], [0.0, -5.19, 18.52], [-1.81, -4.26, 19.74], [0.0, -3.34, 20.97], [3.61, -6.54, 21.47], [-1.77, -3.58, 23.7], [0.0, -0.94, 24.04], [0.0, -5.92, 25.41], [-1.88, -5.11, 26.66], [0.0, -3.37, 28.1], [1.8, -4.55, 6.9], [-1.81, -7.82, 7.27], [-3.62, -6.94, 8.51], [-1.81, -6.01, 9.74], [-1.81, -9.2, 10.27], [-3.61, -6.25, 12.39], [1.81, -3.62, 12.9], [-1.81, -8.53, 14.12], [-3.61, -7.6, 15.34], [1.81, -4.97, 15.85], [-1.81, -7.82, 18.01], [3.61, -5.19, 18.52], [1.81, -4.26, 19.74], [-1.81, -9.18, 20.97], [-3.61, -6.54, 21.47], [1.77, -3.58, 23.7], [-1.79, -6.79, 24.12], [3.62, -5.93, 25.33], [1.89, -5.11, 26.66], [-1.84, -8.2, 26.96], [-0.0, -10.39, 6.9], [1.8, -7.82, 7.27], [-0.01, -6.94, 8.51], [1.8, -6.01, 9.74], [1.8, -9.2, 10.27], [0.0, -6.25, 12.39], [0.0, -9.46, 12.9], [1.81, -8.53, 14.12], [0.0, -7.6, 15.34], [0.0, -10.81, 15.85], [1.81, -7.82, 18.01], [-3.61, -5.19, 18.52], [0.0, -10.1, 19.74], [1.81, -9.18, 20.97], [0.0, -6.54, 21.47], [0.0, -9.45, 23.56], [1.79, -6.79, 24.12], [-3.61, -5.93, 25.33], [0.0, -10.81, 26.51], [1.85, -8.2, 26.96], [-0.02, -7.63, 46.87], [-3.88, -4.63, 46.31], [3.87, -4.63, 46.31], [1.53, -4.78, 46.31], [-1.54, -4.78, 46.31], [2.82, -6.11, 46.1], [-2.59, -3.3, 46.09], [-2.83, -6.12, 46.11], [2.58, -3.29, 46.11], [-1.74, -7.63, 46.57], [1.68, -7.62, 46.44], [-1.47, -1.78, 46.0], [1.44, -1.78, 46.0], [-0.0, -10.58, 45.22], [-0.0, -4.67, 45.22], [-2.74, -3.06, 44.23], [-2.66, -6.35, 44.25], [2.75, -3.06, 44.25], [2.67, -6.35, 44.23], [1.38, -7.62, 43.99], [-1.32, -1.78, 44.17], [1.32, -1.78, 44.17], [-1.37, -7.62, 43.96], [0.0, -0.45, 43.97], [-0.0, -8.89, 44.02], [-0.0, -6.36, 44.02], [0.0, -3.11, 43.97], [-2.7, -4.71, 43.19], [2.71, -4.7, 43.2], [-1.21, -7.63, 42.14], [1.24, -1.78, 42.21], [-1.23, -1.78, 42.2], [1.22, -7.62, 42.16], [0.0, -3.24, 42.09], [0.01, -6.14, 42.07], [0.01, -9.11, 42.06], [0.0, -0.33, 42.09], [-4.17, -4.7, 41.96], [-1.23, -4.71, 41.96], [1.24, -4.71, 41.96], [4.18, -4.7, 41.96], [-2.7, -7.62, 40.97], [2.71, -7.62, 40.97], [0.0, -6.0, 40.17], [0.01, -9.25, 40.17], [0.0, -0.16, 40.17], [0.01, -3.41, 40.17], [-1.35, -4.7, 40.03], [1.36, -4.7, 40.03], [4.07, -4.7, 40.03], [-4.06, -4.7, 40.03], [2.71, -3.41, 39.89], [-2.7, -6.0, 39.89], [-2.7, -3.41, 39.89], [2.71, -6.0, 39.89], [0.0, -7.62, 39.09], [0.0, -1.78, 39.09], [-3.93, -4.7, 38.11], [3.94, -4.7, 38.11], [1.49, -4.7, 38.11], [-1.48, -4.7, 38.11], [2.71, -6.16, 37.99], [-2.7, -3.24, 37.99], [-2.7, -6.16, 37.99], [2.71, -3.24, 37.99], [-1.48, -7.62, 37.86], [1.49, -7.62, 37.87], [-1.48, -1.78, 37.86], [1.49, -1.78, 37.87], [0.0, -10.54, 36.89], [0.0, -4.7, 36.89], [-2.7, -3.08, 36.09], [-2.7, -6.33, 36.09], [2.71, -3.08, 36.09], [2.71, -6.33, 36.09], [1.36, -7.62, 35.94], [-1.35, -1.78, 35.94], [1.36, -1.78, 35.94], [-1.35, -7.62, 35.94], [0.0, -0.49, 35.8], [0.01, -8.92, 35.8], [0.0, -6.33, 35.8], [0.01, -3.08, 35.8], [-2.7, -4.7, 35.0], [2.71, -4.7, 35.0], [-1.22, -7.63, 34.03], [1.23, -1.78, 34.03], [-1.22, -1.78, 34.03], [1.23, -7.62, 34.03], [0.0, -3.25, 33.89], [0.0, -6.16, 33.89], [0.0, -9.08, 33.89], [0.0, -0.33, 33.91], [-4.19, -4.71, 33.78], [-1.22, -4.71, 33.77], [1.23, -4.71, 33.77], [4.2, -4.71, 33.78], [-2.7, -7.6, 32.83], [2.71, -7.6, 32.83], [0.0, -6.02, 31.97], [0.0, -9.25, 31.97], [0.0, -0.17, 31.98], [0.0, -3.38, 31.99], [-1.33, -4.7, 31.83], [1.34, -4.7, 31.83], [4.07, -4.71, 31.88], [-4.07, -4.71, 31.88], [2.73, -3.41, 31.79], [-2.71, -5.99, 31.73], [-2.73, -3.41, 31.79], [2.72, -5.99, 31.73], [0.0, -7.62, 30.78], [0.0, -1.77, 30.83], [-3.93, -4.71, 29.87], [3.94, -4.71, 29.87], [1.52, -4.65, 29.94], [-1.51, -4.65, 29.94], [2.63, -6.18, 29.88], [-2.67, -3.18, 29.99], [-2.62, -6.18, 29.88], [2.68, -3.18, 29.99], [-1.53, -7.66, 29.63], [1.54, -7.66, 29.63], [-1.53, -1.74, 29.64], [1.53, -1.74, 29.64], [0.0, -10.87, 28.73]], "largest_force_eV_per_A": 0.065}, "notes_on_the_results": {"warnings": ["ZnAl₂O₄'s bare levels, and so the dipole, are those of its partly filled plane, and may be far from a real surface's. So may the line-up, where the crystals hardly bond.", "The joined cell has rearranged, moving an atom of K in K₂PtS₂ by 1.5 Å, and another search could end elsewhere.", "Alone, the slab of ZnAl₂O₄ has rearranged, moving an atom of Zn by 1.3 Å. Its bare levels are that slab's, and the work is measured against it.", "The comparison with measurements was made on an earlier build than this pair's runs, and wasn't repeated on theirs."], "why_null": "Values of other_endings that aren't known to be sound are left out."}, "run_times": ["structure search with the learned potential PET-MAD and D3 (186 atoms): 582 s on 16 vCPUs (AMD EPYC).", "r²SCAN+rVV10 potentials and edges of a bulk crystal in our DFT code, 2 runs (5 to 14 atoms): 7 to 10 s each on 16 vCPUs (AMD EPYC, Intel Xeon).", "HSE06 band edges of a bulk crystal in our DFT code, 2 runs (5 to 14 atoms): 9 to 16 s each on 16 vCPUs (AMD EPYC, Intel Xeon).", "r²SCAN+rVV10 relaxation of a slab in our DFT code, 5 runs (60 to 186 atoms): 44 to 695 s each on 16 vCPUs (AMD EPYC, Intel Xeon).", "r²SCAN+rVV10 single point of a slab in our DFT code, 5 runs (60 to 186 atoms): 53 to 281 s each on 16 vCPUs (AMD EPYC, Intel Xeon).", "structure search with the learned potential PET-MAD and D3 (186 atoms): 557 s on 16 vCPUs (Intel Xeon).", "r²SCAN+rVV10 single point of a slab in our DFT code, 2 runs (186 atoms): 164 to 842 s each on 32 vCPUs (Intel Xeon).", "r²SCAN+rVV10 single point of a slab in our DFT code (60 atoms): 162 s on 8 vCPUs (Intel Xeon).", "r²SCAN+rVV10 single point of a slab in our DFT code, 2 runs (126 atoms): 88 to 106 s each on 16 vCPUs (Intel Xeon).", "potentials and band edges of a bulk crystal in our DFT code, in r²SCAN+rVV10, 2 runs (5 to 14 atoms): 10 to 11 s each on 16 vCPUs (Intel Xeon).", "r²SCAN+rVV10 relaxation of a slab in our DFT code, 2 runs (126 to 186 atoms): 79 to 122 s each on 16 vCPUs (AMD EPYC, Intel Xeon).", "energies of bare slabs, with their faces cut and relaxed, in the learned potential PET-MAD with D3 (126 atoms): 183 s on 4 vCPUs (AMD EPYC).", "HSE06 band edges of K₂PtS₂, at listed points and over the zone, in our DFT code (5 atoms): 14 s on 16 vCPUs (Intel Xeon).", "HSE06 band edges of ZnAl₂O₄, at listed points and over the zone, in our DFT code (14 atoms): 14 s on 16 vCPUs (Intel Xeon)."]}